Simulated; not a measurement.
{"material": "I4/mmm PbF₄(001) on P3₁21 BaZnO₂(01-12)", "family": "junctions of semiconductors and insulators", "design": {"substrate": "BaZnO2", "film": "PbF4", "fit": 1}, "method": "One abrupt interface between two stoichiometric slabs in vacuum, at 0 K, with the film strained to the substrate. Each crystal was relaxed beforehand in r²SCAN+rVV10 in VASP. The learned potential PET-MAD ranked its faces and endings, and with D3 chose the arrangement, and but for a ferromagnet set the film's thinning and inner displacements and each slab's far face, which DFT holds as they are. r²SCAN+rVV10 in our DFT code (PAW, 480 eV, dipole correction) relaxed up to 6 Å on each side of the interface, and the same atoms of each slab alone, for up to three pairs of endings. The values are those of the pair with the highest work of separation less what its two cuts cost in the potential. Band edges are those of the unstrained bulk crystals in HSE06, plus any spin–orbit shift from r²SCAN in VASP, lined up by the atoms' potentials in each slab's middle, and followed to the interface along any field there.", "check_against_measurements": {"summary": "The valence offsets were compared with published measurements on 103 pairs, whatever face was measured, and the conduction offsets on 40, many of them derived from measured gaps. They were 0.91 and 0.93 eV off (root mean square). Half of the valence offsets were within 0.38 eV, but 19 missed by over 1 eV, and the worst by 3.9 eV. Sorted afterwards, those with a face that is said to be made neutral by a partly filled plane, or with a warning of a field, did no better than predicting no change, and those with a gap of over 6 eV were about 1.2 eV off. The work and the dipole are unchecked. About a fifth of the library was added after this comparison: most of its magnets, ordered alloys and semimetals, every crystal of over 24 atoms, and those with Pr, Nd or a noble gas.", "properties": {"valence offset": {"bar": "missed, with a mean error in a change of 0.92 eV, against a bar of 0.35 and 1.76 for predicting no change", "least_change_taken_as_resolved": "0.95 eV"}, "conduction offset": {"bar": "missed, with a mean error in a change of 0.70 eV, against a bar of 0.35 and 1.42 for predicting no change", "least_change_taken_as_resolved": "0.95 eV"}}}, "warnings": ["Nothing tests whether the two crystals would react, or whether this interface could be grown. Other faces, endings or oxygen contents can give very different values."], "caution": "Some of these results are doubtful; see the notes after them.", "substrate": {"formula": "BaZnO2", "space_group": "P3_121", "lattice_lengths_A": [5.863, 5.863, 6.701], "face": "(01-12)", "cells_in_the_ending": 1, "outer_planes_before_relaxing": "O, O at 0.3 Å, Ba₃Zn₂O at 1.2 Å, ZnO at 1.5 Å", "hse06_gap_eV": 3.98, "spin_orbit_coupling_included": true, "bare_ionisation_energy_eV": 5.97, "bare_electron_affinity_eV": 1.99}, "film": {"formula": "PbF4", "space_group": "I4/mmm", "lattice_lengths_A": [4.281, 4.281, 7.691], "face": "(001)", "cells_in_the_ending": 1, "outer_planes_before_relaxing": "F, PbF₂ at 2.0 Å", "hse06_gap_eV": 3.76, "spin_orbit_coupling_included": true, "bare_ionisation_energy_eV": 12.23, "bare_electron_affinity_eV": 8.48}, "fit": "4 cells of PbF₄(001) on 1 of BaZnO₂(01-12), with [110] along [2-1-10], in 71.3 Å² and 184 atoms; the film is strained by +0.5% and −3.2% in the plane and +0.3% along its normal", "values": {"valence_offset_eV": -2.95, "conduction_offset_eV": -3.17, "work_of_separation_J_per_m2": 1.74, "shortest_distance_across_A": 2.01, "interface_dipole_eV": 3.31, "alignment": "staggered (type II), with the lower conduction edge in PbF₄ and the higher valence edge in BaZnO₂"}, "standard_errors": {"valence_offset_eV": 0.2, "conduction_offset_eV": 0.2}, "definitions": {"valence_offset_eV": "The film's valence edge less the substrate's.", "conduction_offset_eV": "The film's conduction edge less the substrate's.", "work_of_separation_J_per_m2": "The energy to part the interface into two relaxed slabs, with the film still strained.", "shortest_distance_across_A": "The shortest distance between an atom of the substrate and one of the film.", "interface_dipole_eV": "How far joining raises the film's levels against the substrate's, from where a common vacuum level puts them.", "standard_errors": "Rough allowances for tied endings, a field in a slab or charge in r²SCAN's bands. They aren't statistical, and leave out the method's own error."}, "search": ["the learned potential PET-MAD, with D3's dispersion, relaxed 32 placings, and has a work of separation of 1.91 J/m² for this one", "BaZnO₂ ends, before relaxing and in one cell of its face, in O, O at 0.3 Å, Ba₃Zn₂O at 1.2 Å, ZnO at 1.5 Å", "PbF₄ ends, before relaxing and in one cell of its face, in F, PbF₂ at 2.0 Å"], "other_endings": [], "bonding": "shortest distance across 2.01 Å (F–Zn, the film's atom first); contacts within 1.17 times their covalent radii and 0.7 Å of both atoms' shortest: F–Zn 2.8 per nm² at 2.01–2.02 Å, Pb–O 1.4 per nm² at 2.03 Å, F–Ba 15.4 per nm² at 2.51–3.13 Å", "structure": {"cell_A": [[5.863, 0.0, 0.0], [0.0, 12.166, 0.0], [0.0, 0.0, 53.76]], "symbols": "O O Zn O Ba Ba Zn Ba O Zn O O O O Zn O Ba Ba Zn Ba O Zn O O O O Zn O Ba Ba Zn Ba O Zn O O O O Zn O Ba Ba Zn Ba O Zn O O O O Zn O Ba Ba Zn Ba O Zn O O O O Zn O Ba Ba Zn Ba O Zn O O O O Zn O Ba Ba Zn Ba O Zn O O F Pb F F F F Pb F F F F Pb F F F F Pb F F F F Pb F F F F Pb F F F F Pb F F F F Pb F F F F Pb F F F F Pb F F F F Pb F F F F Pb F F F F Pb F F F F Pb F F F F Pb F F F F Pb F F F F Pb F F F F Pb F F F F Pb F F F F Pb F F F", "substrate_atoms": 84, "positions_from_the_learned_potential_A": [[5.49, 4.65, 7.36], [2.18, 8.6, 7.68], [3.78, 8.88, 8.44], [4.27, 2.1, 8.45], [0.95, 2.71, 8.15], [0.94, 6.5, 8.26], [3.62, 0.43, 8.67], [0.9, 10.53, 8.49], [4.14, 10.84, 8.64], [4.16, 4.15, 8.53], [2.49, 4.56, 9.35], [5.13, 8.23, 9.53], [1.94, 0.64, 9.73], [5.36, 4.19, 10.37], [1.23, 4.69, 10.92], [1.28, 10.14, 11.06], [3.9, 10.46, 11.29], [3.81, 2.37, 11.17], [0.51, 8.39, 11.13], [3.97, 6.27, 11.15], [1.33, 6.69, 11.27], [1.19, 12.14, 11.36], [5.35, 0.36, 12.13], [2.12, 3.97, 12.46], [5.04, 8.65, 12.66], [2.42, 0.03, 13.0], [4.15, 0.46, 13.72], [4.26, 5.89, 13.81], [1.01, 6.25, 13.91], [0.9, 10.25, 13.95], [3.43, 4.17, 13.95], [1.01, 2.09, 13.98], [4.26, 2.44, 14.08], [4.15, 7.88, 14.17], [2.42, 8.31, 14.9], [5.04, 11.86, 15.23], [2.11, 4.41, 15.46], [5.35, 7.96, 15.79], [1.22, 8.39, 16.52], [1.33, 1.66, 16.61], [3.94, 2.01, 16.71], [3.84, 6.01, 16.74], [0.5, 12.1, 16.74], [3.94, 10.02, 16.78], [1.33, 10.37, 16.88], [1.22, 3.64, 16.97], [5.35, 4.07, 17.69], [2.11, 7.62, 18.03], [5.04, 0.17, 18.26], [2.42, 3.72, 18.59], [4.15, 4.15, 19.31], [4.26, 9.59, 19.41], [1.01, 9.94, 19.5], [0.9, 1.78, 19.54], [3.43, 7.86, 19.54], [1.01, 5.78, 19.57], [4.26, 6.14, 19.67], [4.15, 11.57, 19.77], [2.42, 12.0, 20.49], [5.04, 3.38, 20.82], [2.03, 8.1, 20.96], [5.46, 11.63, 21.31], [1.26, 12.08, 22.18], [1.46, 5.33, 22.07], [4.24, 5.45, 22.5], [3.93, 9.61, 22.29], [1.25, 3.65, 22.94], [4.05, 1.53, 22.31], [1.29, 1.87, 22.35], [1.38, 7.24, 22.56], [5.56, 7.64, 23.32], [2.35, 11.37, 23.54], [5.78, 4.01, 24.29], [2.7, 7.51, 23.94], [4.29, 7.97, 24.87], [4.53, 1.15, 24.85], [1.37, 1.67, 25.76], [1.47, 5.73, 25.71], [3.79, 11.61, 25.0], [1.19, 9.53, 25.42], [4.55, 9.92, 24.85], [4.35, 3.05, 25.09], [2.82, 3.71, 24.23], [5.36, 7.3, 26.3], [5.28, 7.09, 46.4], [5.29, 7.09, 44.44], [0.9, 5.57, 44.49], [0.91, 8.59, 44.49], [2.37, 7.08, 42.43], [5.29, 7.09, 42.47], [2.37, 7.09, 40.45], [0.9, 8.6, 40.45], [0.91, 5.56, 40.45], [5.3, 7.08, 38.58], [2.37, 7.08, 38.47], [5.3, 7.09, 36.59], [0.9, 5.56, 36.6], [0.91, 8.6, 36.59], [2.37, 7.08, 34.72], [5.3, 7.08, 34.61], [2.37, 7.09, 32.74], [0.9, 8.6, 32.74], [0.91, 5.56, 32.74], [4.81, 7.56, 30.06], [2.16, 6.63, 30.71], [4.57, 7.85, 28.1], [0.47, 5.74, 28.37], [0.5, 9.19, 28.05], [2.79, 7.88, 26.67], [5.28, 1.0, 46.4], [5.29, 1.0, 44.44], [0.9, 11.66, 44.49], [0.91, 2.5, 44.49], [2.37, 1.0, 42.43], [5.29, 1.0, 42.47], [2.37, 1.0, 40.45], [0.9, 2.52, 40.45], [0.91, 11.64, 40.45], [5.3, 1.0, 38.58], [2.37, 1.0, 38.47], [5.3, 1.0, 36.59], [0.9, 11.64, 36.6], [0.91, 2.52, 36.59], [2.37, 1.0, 34.72], [5.3, 1.0, 34.61], [2.37, 1.0, 32.74], [0.9, 2.52, 32.74], [0.91, 11.64, 32.74], [5.08, 0.96, 30.54], [2.32, 0.87, 30.73], [4.82, 1.81, 28.75], [5.83, 0.37, 27.64], [0.85, 2.71, 29.11], [5.12, 3.0, 26.94], [2.34, 10.13, 46.4], [2.36, 10.13, 44.44], [3.84, 8.61, 44.49], [3.84, 11.63, 44.49], [5.3, 10.13, 42.43], [2.36, 10.13, 42.47], [5.3, 10.13, 40.45], [3.83, 11.64, 40.45], [3.84, 8.6, 40.45], [2.37, 10.13, 38.58], [5.3, 10.13, 38.47], [2.37, 10.13, 36.59], [3.83, 8.6, 36.6], [3.84, 11.64, 36.59], [5.3, 10.13, 34.72], [2.37, 10.13, 34.61], [5.3, 10.13, 32.74], [3.83, 11.64, 32.74], [3.84, 8.6, 32.74], [2.39, 9.41, 30.8], [5.42, 10.28, 30.73], [1.76, 10.76, 29.33], [3.65, 9.74, 28.27], [3.05, 1.17, 27.96], [2.32, 11.54, 26.34], [2.34, 4.04, 46.4], [2.36, 4.04, 44.44], [3.84, 2.53, 44.49], [3.84, 5.55, 44.49], [5.3, 4.04, 42.43], [2.36, 4.04, 42.47], [5.3, 4.05, 40.45], [3.83, 5.56, 40.45], [3.84, 2.52, 40.45], [2.37, 4.04, 38.58], [5.3, 4.04, 38.47], [2.37, 4.05, 36.59], [3.83, 2.52, 36.6], [3.84, 5.56, 36.59], [5.3, 4.04, 34.72], [2.37, 4.04, 34.61], [5.3, 4.05, 32.74], [3.83, 5.56, 32.74], [3.84, 2.52, 32.74], [2.32, 3.97, 31.17], [5.54, 4.33, 30.76], [1.91, 4.65, 29.34], [3.8, 3.55, 29.22], [3.25, 5.97, 28.31], [2.1, 3.84, 27.25]], "relaxed_positions_A": [[5.49, 4.65, 7.36], [2.18, 8.6, 7.68], [3.78, 8.88, 8.44], [4.27, 2.1, 8.45], [0.95, 2.71, 8.15], [0.94, 6.5, 8.26], [3.62, 0.43, 8.67], [0.9, 10.53, 8.49], [4.14, 10.84, 8.64], [4.16, 4.15, 8.53], [2.49, 4.56, 9.35], [5.13, 8.23, 9.53], [1.94, 0.64, 9.73], [5.36, 4.19, 10.37], [1.23, 4.69, 10.92], [1.28, 10.14, 11.06], [3.9, 10.46, 11.29], [3.81, 2.37, 11.17], [0.51, 8.39, 11.13], [3.97, 6.27, 11.15], [1.33, 6.69, 11.27], [1.19, 12.14, 11.36], [5.35, 0.36, 12.13], [2.12, 3.97, 12.46], [5.04, 8.65, 12.66], [2.42, 0.03, 13.0], [4.15, 0.46, 13.72], [4.26, 5.89, 13.81], [1.01, 6.25, 13.91], [0.9, 10.25, 13.95], [3.43, 4.17, 13.95], [1.01, 2.09, 13.98], [4.26, 2.44, 14.08], [4.15, 7.88, 14.17], [2.42, 8.31, 14.9], [5.04, 11.86, 15.23], [2.11, 4.41, 15.46], [5.35, 7.96, 15.79], [1.22, 8.39, 16.52], [1.33, 1.66, 16.61], [3.94, 2.01, 16.71], [3.84, 6.01, 16.74], [0.5, 12.1, 16.74], [3.94, 10.02, 16.78], [1.33, 10.37, 16.88], [1.22, 3.64, 16.97], [5.35, 4.07, 17.69], [2.11, 7.62, 18.03], [5.04, 0.17, 18.26], [2.42, 3.72, 18.59], [4.15, 4.15, 19.31], [4.26, 9.59, 19.41], [1.01, 9.94, 19.5], [0.9, 1.78, 19.54], [3.43, 7.86, 19.54], [1.01, 5.78, 19.57], [4.26, 6.14, 19.67], [4.15, 11.57, 19.77], [2.42, 12.0, 20.49], [5.04, 3.38, 20.82], [2.05, 8.09, 20.97], [5.45, 11.63, 21.33], [1.27, 12.08, 22.18], [1.47, 5.31, 22.08], [4.25, 5.46, 22.5], [3.93, 9.62, 22.28], [1.26, 3.64, 22.97], [4.06, 1.53, 22.32], [1.26, 1.85, 22.37], [1.39, 7.21, 22.55], [5.56, 7.66, 23.3], [2.37, 11.38, 23.54], [5.76, 4.04, 24.29], [2.7, 7.47, 23.94], [4.28, 7.97, 24.86], [4.53, 1.15, 24.89], [1.38, 1.65, 25.76], [1.51, 5.72, 25.71], [3.78, 11.6, 25.01], [1.19, 9.48, 25.34], [4.53, 9.91, 24.85], [4.37, 3.05, 25.08], [2.82, 3.7, 24.24], [5.36, 7.29, 26.28], [5.27, 7.13, 46.33], [5.28, 7.13, 44.37], [0.9, 5.62, 44.42], [0.91, 8.63, 44.42], [2.36, 7.13, 42.36], [5.29, 7.13, 42.4], [2.36, 7.13, 40.38], [0.89, 8.64, 40.38], [0.9, 5.6, 40.38], [5.29, 7.13, 38.51], [2.36, 7.13, 38.4], [5.29, 7.13, 36.53], [0.89, 5.6, 36.53], [0.9, 8.65, 36.52], [2.36, 7.13, 34.65], [5.29, 7.13, 34.54], [2.36, 7.13, 32.67], [0.89, 8.64, 32.67], [0.9, 5.6, 32.67], [4.79, 7.58, 30.05], [2.14, 6.63, 30.64], [4.6, 7.83, 28.08], [0.49, 5.77, 28.33], [0.54, 9.17, 28.02], [2.8, 7.9, 26.68], [5.27, 1.04, 46.33], [5.28, 1.04, 44.37], [0.9, 11.7, 44.42], [0.91, 2.55, 44.42], [2.36, 1.04, 42.36], [5.29, 1.05, 42.4], [2.36, 1.05, 40.38], [0.89, 2.56, 40.38], [0.9, 11.69, 40.38], [5.29, 1.04, 38.51], [2.36, 1.04, 38.4], [5.29, 1.05, 36.53], [0.89, 11.69, 36.53], [0.9, 2.56, 36.52], [2.36, 1.04, 34.65], [5.29, 1.04, 34.54], [2.36, 1.05, 32.67], [0.89, 2.56, 32.67], [0.9, 11.69, 32.67], [5.03, 1.02, 30.56], [2.29, 0.86, 30.67], [4.82, 1.82, 28.74], [5.87, 0.37, 27.69], [0.85, 2.71, 29.16], [5.15, 3.0, 26.95], [2.34, 10.17, 46.33], [2.35, 10.17, 44.37], [3.83, 8.66, 44.42], [3.84, 11.67, 44.42], [5.29, 10.17, 42.36], [2.35, 10.17, 42.4], [5.29, 10.17, 40.38], [3.82, 11.69, 40.38], [3.83, 8.65, 40.38], [2.36, 10.17, 38.51], [5.29, 10.17, 38.4], [2.36, 10.17, 36.53], [3.82, 8.64, 36.53], [3.83, 11.69, 36.52], [5.29, 10.17, 34.65], [2.36, 10.17, 34.54], [5.29, 10.17, 32.67], [3.82, 11.69, 32.67], [3.83, 8.65, 32.67], [2.37, 9.43, 30.77], [5.44, 10.34, 30.67], [1.78, 10.76, 29.24], [3.71, 9.73, 28.31], [3.06, 1.15, 27.95], [2.29, 11.49, 26.35], [2.34, 4.09, 46.33], [2.35, 4.09, 44.37], [3.83, 2.57, 44.42], [3.84, 5.59, 44.42], [5.29, 4.08, 42.36], [2.35, 4.09, 42.4], [5.29, 4.09, 40.38], [3.82, 5.6, 40.38], [3.83, 2.56, 40.38], [2.36, 4.08, 38.51], [5.29, 4.09, 38.4], [2.36, 4.09, 36.53], [3.82, 2.56, 36.53], [3.83, 5.6, 36.52], [5.29, 4.08, 34.65], [2.36, 4.09, 34.54], [5.29, 4.09, 32.67], [3.82, 5.6, 32.67], [3.83, 2.56, 32.67], [2.33, 3.99, 31.16], [5.57, 4.43, 30.69], [1.91, 4.65, 29.32], [3.8, 3.55, 29.21], [3.27, 5.97, 28.29], [2.09, 3.82, 27.27]], "largest_force_eV_per_A": 0.017}, "notes_on_the_results": {"known_limit": "An outer plane is only partly filled on BaZnO₂(01-12) (which keeps O of a plane of O₂). Such a face's bare levels may be far from a real surface's, and so may the line-up where the crystals hardly bond. The comparison with measurements didn't count these among its partly filled polar planes. The crystals have begun to react or mix, which the values include, where atoms have lost at least half of their shortest bonds to their own crystal and are bonded to the other: 2 F of PbF₄ (from Pb to Ba), 1 Pb of PbF₄ (from F to Ba) and 1 F of PbF₄ (from Pb to Zn). Our DFT code often warns that a k-mesh, which is shifted off Γ, lacks the crystal's symmetry. For 107 bulk crystals with that warning, the HSE06 gaps were within 0.1 eV of VASP's. Its effect on the slabs is untested.", "warnings": ["The slab of BaZnO₂ carries a field, by which its levels are put 0.37 eV higher at the interface than in its middle. The values are less sure for that.", "In r²SCAN's narrower gaps the two crystals' bands overlap, so charge that passes between them may make the offsets too small.", "The interface has rearranged, moving an atom of O in BaZnO₂ by 1.9 Å and an atom of F in PbF₄ by 2.6 Å. The work includes that, and another search could end elsewhere."]}, "run_times": ["structure search with the learned potential PET-MAD and D3 (184 atoms): 726 s on 16 vCPUs (AMD EPYC).", "r²SCAN+rVV10 potentials and edges of a bulk crystal in our DFT code, 2 runs (5 to 12 atoms): 5 to 10 s each on 16 vCPUs (AMD EPYC, Intel Xeon).", "HSE06 band edges of a bulk crystal in our DFT code, 2 runs (5 to 12 atoms): 6 to 13 s each on 16 vCPUs (AMD EPYC).", "r²SCAN+rVV10 relaxation of a slab in our DFT code, 3 runs (84 to 184 atoms): 98 to 2,019 s each on 16 vCPUs (AMD EPYC, Intel Xeon).", "r²SCAN+rVV10 single point of a slab in our DFT code, 3 runs (84 to 184 atoms): 42 to 301 s each on 16 vCPUs (AMD EPYC, Intel Xeon)."]}